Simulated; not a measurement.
{"property": "local vibrational modes of a defect", "host": "4H-SiC", "formula": "SiC", "defect": "Ga on a site of Si paired with Mg on a site of Si", "symbol": "Ga_Si–Mg_Si", "charge": "0", "space_group_of_the_host": "P6_3mc", "series": ["Local modes of Mg on a site of Si paired with another defect, in 4H-SiC", "Local modes of Ga_Si–Mg_Si in 4H-SiC, by charge", "Local modes of Ga_Si–Mg_Si(0) across hosts"], "method": "Every value is calculated by DFT, and not measured, in the plane-wave PAW program VASP 6.6.1, and is in the meta-GGA r²SCAN unless it's under another method's name. The cell has 96 sites, on the lattice of r²SCAN in our DFT code, with one mean-value k-point, a cutoff of 500 eV and the PAW files C_GW_new, Ga_d_GW, Mg and Si. Each run began with a rough one in PBEsol. The form and spin that it starts from were the lowest at this charge in HSE06, in a search of many sites, shapes and spins in our DFT code, on an earlier build, in which this charge is stable for some Fermi levels. That leaves out states whose carrier spreads into the host's bands. Such a search misses a lower form in about 4% of cases. r²SCAN relaxed that start, and moved the light atom (Mg#1) by ±0.02 Å along three axes. The other force constants began as the perfect supercell's in r²SCAN, with guessed springs for new bonds. Those that a local mode needs were then calculated, by further moves along it, until at least 95% of it lay along calculated moves. That analysis is by our own code. To compare methods, the screened hybrid HSE06 and the GGAs PBEsol and RPBE were each set to relax the defect in that cell, and to move it there along the highest of those modes, up to three (only the highest of a degenerate set), allowing for a small change in their shape. All keep that one lattice. Each method's own would change its values. There is no dispersion term, spin–orbit coupling, temperature or zero-point expansion of the lattice.", "lab_check": "For modes of heavier atoms, r²SCAN passed a check against 45 measured lines in semiconductors, with none in an oxide. It found no mode for one. Its harmonic values of the rest were 2.0% off on average and 9% at worst, and its changes between defects in one host were 8% off, with the right sign in 269 of the 270 that were over 3%. HSE06 was about 2% off, and PBEsol and RPBE 3 to 4% too low. Over both H and heavier atoms, 45 isotope shifts were 4.6% off. Most of the measured lines were read in abstracts, reviews and tables, and no mode in a gap of the host's bands was among them.", "known_error": "In 95 defects in oxides, nitrides and other crystals with wide gaps, a cell of about twice this size changed local modes by 0.5% on average and 2.6% at most, but for one that relaxed otherwise. A 2×2×2 k-mesh changed those of about 120 defects by 0.2% on average and 3% at most. Harder PAW files at 950 eV changed 115 defects' modes by 0.5% on average and 7% at most. Moving every atom changed three defects' by at most 0.2%. A mode near a band's edge can count as local in one cell and not in another, and one can be missed if it's weakly localised, above all in a gap, or if it lies mostly on a displaced neighbour. Under 1,000 cm⁻¹ HSE06's values, which come from its forces, are now and then rough. ", "definitions": "A local mode here lies outside the perfect crystal's phonon bands (over 1% above their top, or in a gap and 2.5% clear of them), and has at least 30% of its kinetic energy on the light atoms and their neighbours. The defect's other atoms may have modes of their own, which are given apart, and only where they were calculated and lie over 2% above the bands. The point group is that of the atoms within about 3 Å of the defect, to 0.05 Å. Modes that it makes degenerate are given as one, at their mean, since the cell's shape and its k-points can split them, and can lower the point group too. Wavenumbers are harmonic unless they're called anharmonic, and are for each element's commonest isotope. Whether a mode shows in infrared absorption or Raman scattering isn't calculated. A light atom's force constants and own wavenumbers are with every other atom held, along its three principal axes, and aren't lines of a spectrum. Its quartiles are those of the wavenumbers among which its kinetic energy along that axis is shared once all atoms move. Inside the host's bands these are rough, since they rest mostly on the perfect crystal's force constants, and are no sharp lines. A small v is a vacancy.", "structure_in_r²SCAN": {"shape": "One Mg lies on a 4-fold site of Si, with 4 C at 2.07 to 2.15 Å. One Ga lies on a 4-fold site of Si, with 4 C at 1.97 to 1.99 Å. Those two atoms are 3.03 Å apart.", "point_group": "Cs", "atoms_Å": {"Mg#1": "0.000 0.000 0.000", "C#2": "-0.003 -2.016 -0.491", "C#3": "1.735 1.011 -0.611", "C#4": "-1.750 1.016 -0.615", "C#5": "-0.004 0.000 2.155", "Ga#6": "-0.002 -1.786 -2.452", "Si#7": "1.562 0.925 -2.461"}, "largest_force_left_eV/Å": 0.008}, "electrons_in_r²SCAN": {"net_spin_μB": 3, "moments_in_the_atoms'_spheres_μB": {"Mg#1": 0.08, "C#2": 0.32, "C#3": 0.25, "C#4": 0.31, "C#5": 0.25}, "least_gap_within_one_spin_at_the_k_point_eV": 0.44, "energies_of_other_net_spins_above_it_unrelaxed_eV": {"1 μB": 0.12, "5 μB": 3.15}}, "top_of_the_host's_phonon_bands_in_r²SCAN": "956 cm⁻¹, from the force constants of a perfect cell of 160 sites. Those lack the long-range field of the longest longitudinal optical waves, which may lie higher, or in a gap. Without that field a gap among the optical bands can also close, and a mode in it then isn't listed.", "local_modes": [{"r²SCAN_wavenumber_cm⁻¹": 665, "degeneracy": 1, "lies": "in the gap between the host's phonon bands, from 627 to 740 cm⁻¹", "motion": "It's mostly a motion of other atoms, with under a tenth of its kinetic energy on Mg#1.", "shares_of_its_kinetic_energy": {"C#3": 0.59, "Si#7": 0.07, "Mg#1": 0.05, "C#4": 0.02}, "moves_for_a_longest_of_1": {"Mg#1": "-0.19 -0.09 0.03", "C#2": "0.01 0.00 0.07", "C#3": "0.81 0.45 -0.38", "C#4": "0.16 -0.07 0.09", "C#5": "0.00 0.00 0.13", "Si#7": "-0.06 -0.03 0.22"}, "changes_of_bonds_with_those_moves": {"Mg#1–C#2": -0.11, "Mg#1–C#3": 1.2, "Mg#1–C#4": -0.29, "Mg#1–C#5": 0.1}, "isotopes_in_r²SCAN": [{"change": "²⁶Mg in place of ²⁴Mg at Mg#1", "wavenumber_cm⁻¹": 663, "shift_cm⁻¹": -1.3}, {"change": "¹³C in place of ¹²C at C#3", "wavenumber_cm⁻¹": 651, "shift_cm⁻¹": -14.0}], "by_method_cm⁻¹": {"r²SCAN": 665, "HSE06": 655, "PBEsol": 654, "RPBE": 661}, "methods'_range_as_%_of_their_mean": 1.6}, {"r²SCAN_wavenumber_cm⁻¹": 652, "degeneracy": 1, "lies": "in the gap between the host's phonon bands, from 627 to 740 cm⁻¹", "motion": "It's mostly a motion of other atoms, with under a tenth of its kinetic energy on Mg#1.", "shares_of_its_kinetic_energy": {"C#4": 0.39, "C#5": 0.22, "Mg#1": 0.03}, "moves_for_a_longest_of_1": {"Mg#1": "0.14 -0.10 -0.05", "C#3": "0.06 0.05 -0.02", "C#4": "-0.81 0.45 -0.38", "C#5": "0.00 0.00 0.75", "Si#7": "-0.05 0.01 -0.03"}, "changes_of_bonds_with_those_moves": {"Mg#1–C#4": 1.15, "Mg#1–C#5": 0.8}, "isotopes_in_r²SCAN": [{"change": "²⁶Mg in place of ²⁴Mg at Mg#1", "wavenumber_cm⁻¹": 652, "shift_cm⁻¹": -0.6}], "by_method_cm⁻¹": {"r²SCAN": 652, "HSE06": 649, "PBEsol": 640, "RPBE": 646}, "methods'_range_as_%_of_their_mean": 1.9}, {"r²SCAN_wavenumber_cm⁻¹": 648, "degeneracy": 1, "lies": "in the gap between the host's phonon bands, from 627 to 740 cm⁻¹", "motion": "It's mostly a motion of other atoms, with under a tenth of its kinetic energy on Mg#1.", "shares_of_its_kinetic_energy": {"C#5": 0.29, "C#4": 0.19, "Mg#1": 0.03, "C#2": 0.03}, "moves_for_a_longest_of_1": {"Mg#1": "-0.08 0.16 -0.17", "C#2": "0.00 -0.16 -0.25", "C#3": "-0.17 -0.11 0.09", "C#4": "0.64 -0.36 0.31", "C#5": "0.01 0.00 1.00", "Si#7": "0.04 0.01 -0.06"}, "changes_of_bonds_with_those_moves": {"Mg#1–C#2": 0.33, "Mg#1–C#3": -0.27, "Mg#1–C#4": -0.98, "Mg#1–C#5": 1.17}, "isotopes_in_r²SCAN": [{"change": "²⁶Mg in place of ²⁴Mg at Mg#1", "wavenumber_cm⁻¹": 647, "shift_cm⁻¹": -0.8}], "by_method_cm⁻¹": {"r²SCAN": 648, "HSE06": 643, "PBEsol": 636, "RPBE": 642}, "methods'_range_as_%_of_their_mean": 1.8}], "light_atoms_in_r²SCAN": [{"atom": "Mg#1", "neighbours_Å": {"C#2": 2.075, "C#3": 2.099, "C#4": 2.115, "C#5": 2.155}, "principal_axes": [{"axis": "0.12 0.99 -0.03", "force_constant_eV/Å²": 12.1, "own_wavenumber_cm⁻¹": 370, "quartiles_cm⁻¹": [230, 300, 400]}, {"axis": "-0.99 0.12 0.07", "force_constant_eV/Å²": 10.6, "own_wavenumber_cm⁻¹": 346, "quartiles_cm⁻¹": [240, 270, 360]}, {"axis": "-0.07 -0.02 -1.00", "force_constant_eV/Å²": 7.54, "own_wavenumber_cm⁻¹": 292, "quartiles_cm⁻¹": [200, 210, 290]}]}], "bonds_by_method_Å": {"mean from Mg#1 to C#2, C#3, C#4 and C#5": {"r²SCAN": 2.111, "HSE06": 2.12, "PBEsol": 2.107, "RPBE": 2.107}}, "host_crystal": {"primitive_cell_Å": ["3.0779 0.0000 0.0000", "-1.5390 2.6655 0.0000", "0.0000 0.0000 10.0772"], "supercell_matrices": {"96 sites": [[4, 2, 0], [-2, 2, 0], [1, 2, 1]]}}, "run_times": ["r²SCAN relaxation, force constants and local modes, in VASP, in the small cell (96 atoms): 5,727 s on 16 vCPUs (Intel Xeon).", "HSE06 relaxation and displacements, in VASP, in the small cell (96 atoms): 2,971 s on 32 vCPUs (AMD EPYC).", "PBEsol relaxation and displacements, in VASP, in the small cell (96 atoms): 653 s on 16 vCPUs (Intel Xeon).", "RPBE relaxation and displacements, in VASP, in the small cell (96 atoms): 835 s on 16 vCPUs (AMD EPYC).", "r²SCAN single point at another spin, in VASP, in the small cell, 2 runs (96 atoms): 152 to 313 s each on 16 vCPUs (AMD EPYC, Intel Xeon)."]}